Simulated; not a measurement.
{"formula": "VS3", "space_group": "P2_1/m", "property": "Bader charges", "method": {"name": "r²SCAN+rVV10, with Bader's analysis of the density", "program": "our DFT code", "known_error": "In our tests on over 100 crystals, our DFT code's and VASP's mean charges of an element differed by 0.01 e in the median, and by about 0.3 e at most, in perchlorates, where our DFT code's match a calculation with all the electrons."}, "notes": ["Sites are numbered by element in the order of the structure's list, and are given only where an element's atoms differ by 0.05 e or more.", "A Bader charge is not an oxidation state: in a salt it's usually smaller, and in an alloy it also counts how the atoms share the space.", "Our own script averages the atoms' charges, and gives any maximum of the density on a bond between two like atoms of a non-metal or metalloid to those atoms.", "Electrons between the atoms, as in an electride, count as an atom's unless the density has a maximum there.", "The remaining notes are on the crystal's structure and ground state.", "Without a U, r²SCAN+rVV10 can turn an insulating sulfide or selenide with moments into a metal, as r²SCAN did GaV₄S₈ in our tests, though most such metals had no gap in HSE06 either."], "caution": "The crystal's structure or ground state is in some doubt; see the notes after the results.", "values": {"mean_charges_e": {"V": 1.57, "S": -0.52}, "charges_of_unlike_sites_e": {"V1": 1.55, "V2": 1.62, "V3": 1.55, "S1": -0.71, "S2": -0.75, "S3": -0.73, "S4": -0.32, "S5": -0.36, "S6": -0.57, "S7": -0.27, "S8": -0.63, "S9": -0.38}, "mean_basin_volumes_Å3": {"V": 8.4, "S": 20.0}}, "structure": {"cell": {"a": 9.308, "b": 3.217, "c": 14.478, "beta": 108.67}, "sites": [["V", "2e", 0.1438, 0.25, 0.1162], ["V", "2e", 0.1802, 0.25, 0.7912], ["V", "2e", 0.8003, 0.25, 0.4621], ["S", "2e", 0.0211, 0.25, 0.2455], ["S", "2e", 0.056, 0.25, 0.5909], ["S", "2e", 0.0552, 0.25, 0.9342], ["S", "2e", 0.2559, 0.25, 0.4303], ["S", "2e", 0.4014, 0.25, 0.5701], ["S", "2e", 0.6775, 0.25, 0.0978], ["S", "2e", 0.6753, 0.25, 0.9053], ["S", "2e", 0.6916, 0.25, 0.2796], ["S", "2e", 0.7028, 0.25, 0.7705]], "relaxed_in": "r²SCAN+rVV10", "starting_structure": "a guess, made by putting other elements into another crystal's structure, and relaxing or resizing it with learned potentials"}, "ground_state": {"method": "r²SCAN+rVV10", "program": "our DFT code", "energy_above_hull_meV_per_atom": 88, "magnetic_order": "ferrimagnetic", "kind_of_order_is_decided_in_this_method": false}, "notes_on_the_results": {"notes": ["The remaining notes are on the crystal's structure and ground state.", "Another structure of this formula, one built by analogy with a form of NbS₃, in space group P2_1/m too but with its atoms arranged differently, lies 64 meV per atom below the crystal.", "DFT often gives a metal weak moments that the real one lacks, so this one's may not be real.", "In its magnetic order, a distortion shifts atoms by up to 0.01 Å, which is averaged out in the structure that is given."]}, "run_times": {"this_property": ["Our DFT code, r²SCAN+rVV10 single point with Bader charges (48 atoms, 120 k-points, spin-polarised): 30 min on 16 vCPUs (AMD EPYC)."]}}